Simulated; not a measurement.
{"formula": "AgCoSe4", "space_group": "P2/m", "property": "plasma frequency and Fermi velocity", "method": {"name": "r²SCAN", "program": "The DFT code and BoltzTraP2 26.3.1", "known_error": "In our tests on 28 metals, its plasma frequencies missed the measured ones by 13% in the median and were mostly too high, most of all in the magnets Fe and FeSn, at 1.7 and 2.6 times the measured."}, "notes": ["BoltzTraP2 interpolated the bands from 1204 irreducible k-points. The sums over the Fermi surface are at 300 K, without spin–orbit coupling. The plasma frequency is Drude's, unscreened. All electrons are taken to have one mean free path λ, which isn't calculated. Correlations that make electrons heavier are left out.", "The remaining notes are on the crystal's structure and ground state.", "r²SCAN puts Cu's and Ag's filled d levels too high, so such a compound's gap is typically 0.6 to 1.1 eV too narrow, and can close."], "structure": {"cell": {"a": 4.816, "b": 3.645, "c": 7.087, "beta": 93.54}, "sites": [["Co", "1a", 0, 0, 0], ["Ag", "1f", 0, 0.5, 0.5], ["Se", "2m", 0.2187, 0, 0.3086], ["Se", "2n", 0.2844, 0.5, 0.8996]], "relaxed_in": "r²SCAN", "starting_structure": "a guess, made by putting other elements into a known structure and scaling its cell"}, "values": {"plasma_frequency_eV": 1.52, "rms_fermi_velocity_1e5_m_per_s": 2.97, "resistivity_times_mean_free_path_1e-16_ohm_m2": 67.6, "lowest_plasma_frequency_eV": 0.74, "highest_plasma_frequency_eV": 1.84, "resistivity_times_mean_free_path_along_best_axis_1e-16_ohm_m2": 47.4, "resistivity_times_mean_free_path_along_worst_axis_1e-16_ohm_m2": 239}, "ground_state": {"method": "r²SCAN", "program": "dft", "energy_above_hull_meV_per_atom": 49, "magnetic_order": "none"}, "notes_on_the_results": {"notes": ["The plasma frequency is 1.84 eV along b, 1.73 at 11° from [10−1] and 0.74 at 11° from [101], with a root mean square of 1.52. On their own k-mesh, these sums have 0.21 states per eV and atom at the Fermi level.", "The resistivity times λ is 47.4 × 10⁻¹⁶ Ω m² along b, 52.4 at 12° from [10−1] and 239 at 10° from [101], with a harmonic mean of 67.6."]}, "run_times": {"this_property": ["r²SCAN single point with band energies (6 atoms, 336 k-points, bands at 176 k-points): 21 s on 4 vCPUs (AMD EPYC).", "r²SCAN single point with band energies, 4 runs (6 atoms, 336 k-points): from 10 s (bands at 320 k-points) to 18 s (bands at 1,204 k-points) on 16 vCPUs (AMD EPYC), summing to 51 s.", "BoltzTraP2, band interpolation and Boltzmann transport, 3 runs (6 atoms, 3 bands): from 2 s (176 irreducible k-points) to 5 s (1,204 irreducible k-points) on 4 vCPUs (Intel Xeon), summing to 10 s.", "Together these used 16 vCPU-minutes."]}}